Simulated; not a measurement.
{"formula": "BaSn4(PO4)6", "space_group": "R-3", "property": "infrared spectrum", "method": {"name": "r²SCAN, from the harmonic vibrations at Γ and the Born charges", "program": "dft", "known_error": "In our tests of r²SCAN on 200 measured infrared and Raman lines of 41 crystals, half of the frequencies were within 1.6% and nine in ten within 7%, soft ones worst, but no intensity was compared with a measurement."}, "notes": ["By symmetry, the optical modes are 17Ag + 17Eg, seen in Raman spectra alone; and 17Au + 17Eu, seen in infrared spectra alone.", "Only a few kinds of bond are examined in naming a mode's motion, so it may also stretch others.", "The lines are at their harmonic, transverse frequencies. Stability away from Γ wasn't calculated. Intensities are areas, averaged over directions and for a mole of the formula as it's written. A relative one has the largest as 100, and is null where symmetry forbids the line. Brackets give the direction of the field that is absorbed. Only the main shares of the kinetic energy are given.", "The values leave out spin–orbit coupling.", "The remaining notes are on the crystal's structure and ground state.", "The gap in r²SCAN is typically 20 to 30% too narrow, by our tests."], "structure": {"cell": {"a": 8.311, "c": 23.826}, "sites": [["Ba", "3a", 0, 0, 0], ["Sn", "6c", 0, 0, 0.1493], ["Sn", "6c", 0, 0, 0.3469], ["P", "18f", 0.002, 0.2904, 0.2506], ["O", "18f", 0.0224, 0.2112, 0.1953], ["O", "18f", 0.035, 0.8319, 0.0925], ["O", "18f", 0.0827, 0.859, 0.397], ["O", "18f", 0.0913, 0.8575, 0.7026]], "relaxed_in": "r²SCAN", "starting_structure": "a guess, made by putting other elements into another crystal's structure, and relaxing or resizing it with learned potentials"}, "values": {"infrared_active_lines": 34, "strongest_line_cm-1": 1091, "its_intensity_km_per_mol": 7507, "total_intensity_km_per_mol": 28099, "highest_polar_longitudinal_frequency_cm-1": 1264, "lines": [{"frequency_cm-1": 59, "symmetry": "Eu (⊥ c)", "relative_intensity": 0, "raman_active": false, "kinetic_energy": "Ba 78%"}, {"frequency_cm-1": 91, "symmetry": "Eg", "relative_intensity": null, "raman_active": true, "kinetic_energy": "O 76%, Sn 18%", "motion": "turns PO₄ groups"}, {"frequency_cm-1": 97, "symmetry": "Au (∥ c)", "relative_intensity": 0, "raman_active": false, "kinetic_energy": "O 62%, Ba 18%"}, {"frequency_cm-1": 111, "symmetry": "Ag", "relative_intensity": null, "raman_active": true, "kinetic_energy": "Sn 53%, O 45%"}, {"frequency_cm-1": 118, "symmetry": "Eu (⊥ c)", "relative_intensity": 0, "raman_active": false, "kinetic_energy": "O 71%, Sn 16%"}, {"frequency_cm-1": 128, "symmetry": "Eg", "relative_intensity": null, "raman_active": true, "kinetic_energy": "O 53%, Sn 31%, P 15%"}, {"frequency_cm-1": 140, "symmetry": "Eg", "relative_intensity": null, "raman_active": true, "kinetic_energy": "O 48%, Sn 43%"}, {"frequency_cm-1": 159, "symmetry": "Eu (⊥ c)", "relative_intensity": 0, "raman_active": false, "kinetic_energy": "O 51%, Sn 35%"}, {"frequency_cm-1": 160, "symmetry": "Au (∥ c)", "relative_intensity": 0, "raman_active": false, "kinetic_energy": "O 47%, Ba 29%"}, {"frequency_cm-1": 161, "symmetry": "Ag", "relative_intensity": null, "raman_active": true, "kinetic_energy": "O 60%, Sn 22%, P 17%"}, {"frequency_cm-1": 165, "symmetry": "Eg", "relative_intensity": null, "raman_active": true, "kinetic_energy": "O 54%, Sn 34%"}, {"frequency_cm-1": 169, "symmetry": "Au (∥ c)", "relative_intensity": 3, "raman_active": false, "kinetic_energy": "O 52%, Ba 29%"}, {"frequency_cm-1": 176, "symmetry": "Ag", "relative_intensity": null, "raman_active": true, "kinetic_energy": "Sn 55%, O 33%"}, {"frequency_cm-1": 177, "symmetry": "Eu (⊥ c)", "relative_intensity": 7, "raman_active": false, "kinetic_energy": "O 78%, Sn 16%", "motion": "turns PO₄ groups"}, {"frequency_cm-1": 195, "symmetry": "Ag", "relative_intensity": null, "raman_active": true, "kinetic_energy": "O 85%"}, {"frequency_cm-1": 206, "symmetry": "Eg", "relative_intensity": null, "raman_active": true, "kinetic_energy": "O 80%, P 15%", "motion": "shifts PO₄ groups"}, {"frequency_cm-1": 212, "symmetry": "Au (∥ c)", "relative_intensity": 1, "raman_active": false, "kinetic_energy": "O 78%", "motion": "turns PO₄ groups"}, {"frequency_cm-1": 214, "symmetry": "Ag", "relative_intensity": null, "raman_active": true, "kinetic_energy": "O 82%"}, {"frequency_cm-1": 218, "symmetry": "Eu (⊥ c)", "relative_intensity": 11, "raman_active": false, "kinetic_energy": "O 61%, Sn 30%"}, {"frequency_cm-1": 226, "symmetry": "Au (∥ c)", "relative_intensity": 6, "raman_active": false, "kinetic_energy": "O 69%, Sn 28%"}, {"frequency_cm-1": 244, "symmetry": "Ag", "relative_intensity": null, "raman_active": true, "kinetic_energy": "O 70%, Sn 23%"}, {"frequency_cm-1": 255, "symmetry": "Eu (⊥ c)", "relative_intensity": 2, "raman_active": false, "kinetic_energy": "O 78%"}, {"frequency_cm-1": 272, "symmetry": "Au (∥ c)", "relative_intensity": 0, "raman_active": false, "kinetic_energy": "Sn 47%, O 46%"}, {"frequency_cm-1": 276, "symmetry": "Eg", "relative_intensity": null, "raman_active": true, "kinetic_energy": "O 67%, Sn 29%"}, {"frequency_cm-1": 293, "symmetry": "Au (∥ c)", "relative_intensity": 0, "raman_active": false, "kinetic_energy": "O 77%, P 19%", "motion": "shifts PO₄ groups"}, {"frequency_cm-1": 298, "symmetry": "Eg", "relative_intensity": null, "raman_active": true, "kinetic_energy": "O 78%"}, {"frequency_cm-1": 304, "symmetry": "Eu (⊥ c)", "relative_intensity": 3, "raman_active": false, "kinetic_energy": "O 77%, P 15%"}, {"frequency_cm-1": 317, "symmetry": "Ag", "relative_intensity": null, "raman_active": true, "kinetic_energy": "O 69%, Sn 22%"}, {"frequency_cm-1": 351, "symmetry": "Eu (⊥ c)", "relative_intensity": 17, "raman_active": false, "kinetic_energy": "O 69%, Sn 22%"}, {"frequency_cm-1": 369, "symmetry": "Eg", "relative_intensity": null, "raman_active": true, "kinetic_energy": "O 74%, Sn 16%"}, {"frequency_cm-1": 377, "symmetry": "Au (∥ c)", "relative_intensity": 15, "raman_active": false, "kinetic_energy": "O 75%, Sn 17%"}, {"frequency_cm-1": 381, "symmetry": "Ag", "relative_intensity": null, "raman_active": true, "kinetic_energy": "O 82%, P 16%", "motion": "shifts PO₄ groups"}, {"frequency_cm-1": 393, "symmetry": "Eu (⊥ c)", "relative_intensity": 2, "raman_active": false, "kinetic_energy": "O 94%", "motion": "bends PO₄ groups"}, {"frequency_cm-1": 408, "symmetry": "Eg", "relative_intensity": null, "raman_active": true, "kinetic_energy": "O 92%", "motion": "bends PO₄ groups"}, {"frequency_cm-1": 426, "symmetry": "Au (∥ c)", "relative_intensity": 1, "raman_active": false, "kinetic_energy": "O 90%", "motion": "bends PO₄ groups"}, {"frequency_cm-1": 430, "symmetry": "Ag", "relative_intensity": null, "raman_active": true, "kinetic_energy": "O 92%", "motion": "bends PO₄ groups"}, {"frequency_cm-1": 436, "symmetry": "Eu (⊥ c)", "relative_intensity": 2, "raman_active": false, "kinetic_energy": "O 96%", "motion": "bends PO₄ groups"}, {"frequency_cm-1": 447, "symmetry": "Ag", "relative_intensity": null, "raman_active": true, "kinetic_energy": "O 96%", "motion": "bends PO₄ groups"}, {"frequency_cm-1": 451, "symmetry": "Eg", "relative_intensity": null, "raman_active": true, "kinetic_energy": "O 95%", "motion": "bends PO₄ groups"}, {"frequency_cm-1": 457, "symmetry": "Au (∥ c)", "relative_intensity": 0, "raman_active": false, "kinetic_energy": "O 91%", "motion": "bends PO₄ groups"}, {"frequency_cm-1": 537, "symmetry": "Eg", "relative_intensity": null, "raman_active": true, "kinetic_energy": "O 66%, P 33%", "motion": "bends PO₄ groups"}, {"frequency_cm-1": 540, "symmetry": "Eu (⊥ c)", "relative_intensity": 7, "raman_active": false, "kinetic_energy": "O 65%, P 33%", "motion": "bends PO₄ groups"}, {"frequency_cm-1": 555, "symmetry": "Au (∥ c)", "relative_intensity": 0, "raman_active": false, "kinetic_energy": "O 65%, P 33%", "motion": "bends PO₄ groups"}, {"frequency_cm-1": 558, "symmetry": "Ag", "relative_intensity": null, "raman_active": true, "kinetic_energy": "O 67%, P 32%", "motion": "bends PO₄ groups"}, {"frequency_cm-1": 575, "symmetry": "Au (∥ c)", "relative_intensity": 1, "raman_active": false, "kinetic_energy": "O 58%, P 39%", "motion": "bends PO₄ groups"}, {"frequency_cm-1": 578, "symmetry": "Eu (⊥ c)", "relative_intensity": 3, "raman_active": false, "kinetic_energy": "O 62%, P 35%", "motion": "bends PO₄ groups"}, {"frequency_cm-1": 589, "symmetry": "Ag", "relative_intensity": null, "raman_active": true, "kinetic_energy": "O 62%, P 33%", "motion": "bends PO₄ groups"}, {"frequency_cm-1": 593, "symmetry": "Eg", "relative_intensity": null, "raman_active": true, "kinetic_energy": "O 66%, P 29%", "motion": "bends PO₄ groups"}, {"frequency_cm-1": 614, "symmetry": "Au (∥ c)", "relative_intensity": 7, "raman_active": false, "kinetic_energy": "O 63%, P 37%", "motion": "bends PO₄ groups"}, {"frequency_cm-1": 629, "symmetry": "Eg", "relative_intensity": null, "raman_active": true, "kinetic_energy": "O 66%, P 32%", "motion": "bends PO₄ groups"}, {"frequency_cm-1": 638, "symmetry": "Eu (⊥ c)", "relative_intensity": 6, "raman_active": false, "kinetic_energy": "O 67%, P 29%", "motion": "bends PO₄ groups"}, {"frequency_cm-1": 657, "symmetry": "Ag", "relative_intensity": null, "raman_active": true, "kinetic_energy": "O 69%, P 26%", "motion": "bends PO₄ groups"}, {"frequency_cm-1": 970, "symmetry": "Eg", "relative_intensity": null, "raman_active": true, "kinetic_energy": "O 62%, P 38%", "motion": "stretches P–O antisymmetrically"}, {"frequency_cm-1": 973, "symmetry": "Eu (⊥ c)", "relative_intensity": 61, "raman_active": false, "kinetic_energy": "O 62%, P 38%", "motion": "stretches P–O antisymmetrically"}, {"frequency_cm-1": 999, "symmetry": "Eu (⊥ c)", "relative_intensity": 15, "raman_active": false, "kinetic_energy": "O 83%, P 17%", "motion": "stretches P–O"}, {"frequency_cm-1": 1002, "symmetry": "Eg", "relative_intensity": null, "raman_active": true, "kinetic_energy": "O 80%, P 19%", "motion": "stretches P–O"}, {"frequency_cm-1": 1009, "symmetry": "Ag", "relative_intensity": null, "raman_active": true, "kinetic_energy": "O 77%, P 23%", "motion": "stretches P–O"}, {"frequency_cm-1": 1019, "symmetry": "Au (∥ c)", "relative_intensity": 31, "raman_active": false, "kinetic_energy": "O 81%, P 18%", "motion": "stretches P–O"}, {"frequency_cm-1": 1051, "symmetry": "Ag", "relative_intensity": null, "raman_active": true, "kinetic_energy": "O 71%, P 29%", "motion": "stretches P–O antisymmetrically"}, {"frequency_cm-1": 1052, "symmetry": "Au (∥ c)", "relative_intensity": 30, "raman_active": false, "kinetic_energy": "O 75%, P 24%", "motion": "stretches P–O"}, {"frequency_cm-1": 1084, "symmetry": "Eg", "relative_intensity": null, "raman_active": true, "kinetic_energy": "O 79%, P 21%", "motion": "stretches P–O"}, {"frequency_cm-1": 1091, "symmetry": "Eu (⊥ c)", "relative_intensity": 100, "raman_active": false, "kinetic_energy": "O 67%, P 33%", "motion": "stretches P–O antisymmetrically"}, {"frequency_cm-1": 1103, "symmetry": "Eu (⊥ c)", "relative_intensity": 10, "raman_active": false, "kinetic_energy": "O 75%, P 25%", "motion": "stretches P–O antisymmetrically"}, {"frequency_cm-1": 1107, "symmetry": "Eg", "relative_intensity": null, "raman_active": true, "kinetic_energy": "O 64%, P 36%", "motion": "stretches P–O antisymmetrically"}, {"frequency_cm-1": 1116, "symmetry": "Ag", "relative_intensity": null, "raman_active": true, "kinetic_energy": "O 79%, P 21%", "motion": "stretches P–O"}, {"frequency_cm-1": 1192, "symmetry": "Au (∥ c)", "relative_intensity": 0, "raman_active": false, "kinetic_energy": "O 69%, P 31%", "motion": "stretches P–O antisymmetrically"}, {"frequency_cm-1": 1206, "symmetry": "Au (∥ c)", "relative_intensity": 30, "raman_active": false, "kinetic_energy": "O 67%, P 33%", "motion": "stretches P–O antisymmetrically"}, {"frequency_cm-1": 1226, "symmetry": "Ag", "relative_intensity": null, "raman_active": true, "kinetic_energy": "O 64%, P 36%", "motion": "stretches P–O antisymmetrically"}]}, "ground_state": {"method": "r²SCAN", "program": "dft", "energy_above_hull_meV_per_atom": 0, "magnetic_order": "none"}, "notes_on_the_results": {"notes": ["The Born charges, as means over directions and each element's atoms, are 2.72 for Ba, 4.42 for Sn, 3.77 for P and −1.79 for O. A line's dipole needn't follow from the mean Born charges, since their principal values run from −3.21 to −0.97 for O."]}, "run_times": {"this_property": ["r²SCAN DFPT Γ-point phonons, permittivity and Born charges with their ground state (35 atoms, 25 k-points, further k-points of its own for the field's response): 2.6 min on 16 vCPUs (Intel Xeon)."]}}